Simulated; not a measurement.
{"series": "Paramagnetic pairs with Si on a site of Zr in monoclinic ZrO₂, at the charge 0", "what_changes": "its partner (a small v is a vacancy)", "about": "These values are gathered from the members' own records, and the series may have further members that aren't given here. A pair of members is compared in the methods that have both. The methods disagree on it if two put it in opposite orders, each by more than any stated margin, and it's otherwise too close to tell if one is within that margin. Signs are counted likewise. A percentage is null where the mean size is within the margin. Agreement between methods doesn't show that they're right.", "quantities": [{"quantity": "the principal hyperfine coupling of ¹⁷O, for the shell and along the axis where it's largest in HSE06, in MHz", "methods_and_checks": ["These are calculated by DFT in VASP, in HSE06, a dielectric-dependent PBE0, r²SCAN and PBEsol, all at HSE06's static structure, with no spin–orbit coupling. Even in the hybrids, a small isotropic part can be off by tens of per cent or more for that reason, as each record's tests on radicals show. Each cell has one k-point. For the same spin density a coupling goes as 1/S. Against measured couplings, HSE06's median error in size was 7% for nuclei other than transition-metal guests' own, which passed our check, and 39% for those, which missed it: d³ and d⁵ ions were too small, and the d⁷ and d⁸ ions of Co, Ni and Cu too large."], "members": [{"member": "Al_Zr, S = 1/2", "note": "a small coupling of Zr is rough; perhaps not the lowest state", "HSE06": -267.0, "DD-PBE0": -258.0, "r²SCAN": -280.0, "PBEsol": -209.0}, {"member": "Cl_O, S = 1/2", "note": "on site 2 of O's 2 kinds (3 Zr at a mean 2.09 Å in the crystal); a small coupling of Zr is rough; the PAW file's error in its metal's a is large; never the lowest charge", "HSE06": -11.7, "DD-PBE0": -11.6, "r²SCAN": -15.3, "PBEsol": -8.82}, {"member": "F_O, S = 1/2", "note": "on site 1 of O's 2 kinds (4 Zr at a mean 2.21 Å in the crystal); a small coupling of Zr is rough; never the lowest charge", "HSE06": -79.3, "DD-PBE0": -79.0, "r²SCAN": -80.0, "PBEsol": -75.4}, {"member": "Ga_Zr, S = 1/2", "note": "a small coupling of Zr is rough; perhaps not the lowest state", "HSE06": -268.0, "DD-PBE0": -259.0, "r²SCAN": -282.0, "PBEsol": -210.0}, {"member": "H_i, S = 1/2", "note": "a small coupling of Zr is rough; never the lowest charge", "HSE06": -94.9, "DD-PBE0": -93.8, "r²SCAN": -97.5, "PBEsol": -87.4}, {"member": "La_Zr, S = 1/2", "note": "a small coupling of Zr is rough; perhaps not the lowest state", "HSE06": -286.0, "DD-PBE0": -277.0, "r²SCAN": -313.0, "PBEsol": -223.0}, {"member": "N_O, S = 1/2", "note": "on site 1 of O's 2 kinds (4 Zr at a mean 2.21 Å in the crystal); a small coupling of Zr is rough; never the lowest charge", "HSE06": -91.6, "DD-PBE0": -91.7, "r²SCAN": -100.0, "PBEsol": -94.1}, {"member": "Nb_Zr, S = 1/2", "note": "a small coupling of Zr is rough; the PAW file's error in its metal's a is large", "HSE06": 9.44, "DD-PBE0": 9.26, "r²SCAN": 5.7, "PBEsol": 8.67}, {"member": "Sc_Zr, S = 1/2", "note": "a small coupling of Zr is rough; perhaps not the lowest state", "HSE06": -249.0, "DD-PBE0": -240.0, "r²SCAN": -266.0, "PBEsol": -201.0}, {"member": "Ta_Zr, S = 1/2", "note": "a small coupling of Zr is rough; never the lowest charge", "HSE06": -82.2, "DD-PBE0": -81.8, "r²SCAN": -82.7, "PBEsol": -78.3}, {"member": "Y_Zr, S = 1/2", "note": "a small coupling of Zr is rough; perhaps not the lowest state", "HSE06": -235.0, "DD-PBE0": -227.0, "r²SCAN": -256.0, "PBEsol": -179.0}], "agreement": {"margin": 1.0, "all methods": {"on_each_member's_sign": {"agree": 11, "disagree": 0}, "on_each_pair's_order": {"agree": 53, "disagree": 1, "too_close_to_tell": 1}}, "DD-PBE0 against HSE06": {"on_each_member's_sign": {"agree": 11, "disagree": 0}, "on_each_pair's_order": {"agree": 54, "disagree": 0, "too_close_to_tell": 1}, "mean_difference": 4.15, "mean_absolute_difference_as_percent_of_the_mean_size": 2.8, "mean_absolute_difference_in_changes_between_members_as_percent_of_their_mean_size": 3.8}, "r²SCAN against HSE06": {"on_each_member's_sign": {"agree": 11, "disagree": 0}, "on_each_pair's_order": {"agree": 53, "disagree": 1, "too_close_to_tell": 1}, "mean_difference": -10.1, "mean_absolute_difference_as_percent_of_the_mean_size": 6.7, "mean_absolute_difference_in_changes_between_members_as_percent_of_their_mean_size": 8.1}, "PBEsol against HSE06": {"on_each_member's_sign": {"agree": 11, "disagree": 0}, "on_each_pair's_order": {"agree": 53, "disagree": 1, "too_close_to_tell": 1}, "mean_difference": 27.1, "mean_absolute_difference_as_percent_of_the_mean_size": 18.2, "mean_absolute_difference_in_changes_between_members_as_percent_of_their_mean_size": 24.7}}}, {"quantity": "the principal hyperfine coupling of ⁹¹Zr, for the shell and along the axis where it's largest in HSE06, in MHz", "methods_and_checks": ["These are calculated by DFT in VASP, in HSE06, a dielectric-dependent PBE0, r²SCAN and PBEsol, all at HSE06's static structure, with no spin–orbit coupling. Even in the hybrids, a small isotropic part can be off by tens of per cent or more for that reason, as each record's tests on radicals show. Each cell has one k-point. For the same spin density a coupling goes as 1/S. Against measured couplings, HSE06's median error in size was 7% for nuclei other than transition-metal guests' own, which passed our check, and 39% for those, which missed it: d³ and d⁵ ions were too small, and the d⁷ and d⁸ ions of Co, Ni and Cu too large."], "members": [{"member": "Al_Zr, S = 1/2", "note": "a small coupling of Zr is rough; perhaps not the lowest state", "HSE06": 12.9, "DD-PBE0": 11.7, "r²SCAN": 11.5, "PBEsol": 9.52}, {"member": "Cl_O, S = 1/2", "note": "on site 2 of O's 2 kinds (3 Zr at a mean 2.09 Å in the crystal); a small coupling of Zr is rough; the PAW file's error in its metal's a is large; never the lowest charge", "HSE06": 69.8, "DD-PBE0": 76.0, "r²SCAN": 57.4, "PBEsol": 48.7}, {"member": "F_O, S = 1/2", "note": "on site 1 of O's 2 kinds (4 Zr at a mean 2.21 Å in the crystal); a small coupling of Zr is rough; never the lowest charge", "HSE06": -10.2, "DD-PBE0": -10.2, "r²SCAN": -9.13, "PBEsol": -9.57}, {"member": "Ga_Zr, S = 1/2", "note": "a small coupling of Zr is rough; perhaps not the lowest state", "HSE06": 12.8, "DD-PBE0": 12.5, "r²SCAN": 11.6, "PBEsol": 9.71}, {"member": "H_i, S = 1/2", "note": "a small coupling of Zr is rough; never the lowest charge", "HSE06": -9.25, "DD-PBE0": -9.13, "r²SCAN": -8.6, "PBEsol": -9.35}, {"member": "La_Zr, S = 1/2", "note": "a small coupling of Zr is rough; perhaps not the lowest state", "HSE06": 11.2, "DD-PBE0": 10.7, "r²SCAN": 10.2, "PBEsol": 8.76}, {"member": "N_O, S = 1/2", "note": "on site 1 of O's 2 kinds (4 Zr at a mean 2.21 Å in the crystal); a small coupling of Zr is rough; never the lowest charge", "HSE06": -9.64, "DD-PBE0": -9.5, "r²SCAN": -9.24, "PBEsol": -8.89}, {"member": "Nb_Zr, S = 1/2", "note": "a small coupling of Zr is rough; the PAW file's error in its metal's a is large", "HSE06": -7.16, "DD-PBE0": -7.16, "r²SCAN": -6.52, "PBEsol": -8.98}, {"member": "Sc_Zr, S = 1/2", "note": "a small coupling of Zr is rough; perhaps not the lowest state", "HSE06": 14.1, "DD-PBE0": 13.1, "r²SCAN": 12.4, "PBEsol": 10.3}, {"member": "Ta_Zr, S = 1/2", "note": "a small coupling of Zr is rough; never the lowest charge", "HSE06": -10.1, "DD-PBE0": -10.2, "r²SCAN": -9.04, "PBEsol": -9.51}, {"member": "Y_Zr, S = 1/2", "note": "a small coupling of Zr is rough; perhaps not the lowest state", "HSE06": -38.3, "DD-PBE0": -38.7, "r²SCAN": -37.0, "PBEsol": -36.4}], "agreement": {"margin": 1.0, "all methods": {"on_each_member's_sign": {"agree": 11, "disagree": 0}, "on_each_pair's_order": {"agree": 40, "disagree": 0, "too_close_to_tell": 15}}, "DD-PBE0 against HSE06": {"on_each_member's_sign": {"agree": 11, "disagree": 0}, "on_each_pair's_order": {"agree": 46, "disagree": 0, "too_close_to_tell": 9}, "mean_difference": 0.269, "mean_absolute_difference_as_percent_of_the_mean_size": 4.8, "mean_absolute_difference_in_changes_between_members_as_percent_of_their_mean_size": 5.8}, "r²SCAN against HSE06": {"on_each_member's_sign": {"agree": 11, "disagree": 0}, "on_each_pair's_order": {"agree": 46, "disagree": 0, "too_close_to_tell": 9}, "mean_difference": -1.14, "mean_absolute_difference_as_percent_of_the_mean_size": 11.1, "mean_absolute_difference_in_changes_between_members_as_percent_of_their_mean_size": 12.0}, "PBEsol against HSE06": {"on_each_member's_sign": {"agree": 11, "disagree": 0}, "on_each_pair's_order": {"agree": 40, "disagree": 0, "too_close_to_tell": 15}, "mean_difference": -2.9, "mean_absolute_difference_as_percent_of_the_mean_size": 19.3, "mean_absolute_difference_in_changes_between_members_as_percent_of_their_mean_size": 20.1}}}]}